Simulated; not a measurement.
{"formula": "Mg3Mn2Ga7", "space_group": "C2/c", "property": "magnetic ground state among collinear orders", "method": {"name": "r²SCAN", "program": "dft", "known_error": "On metals of V to Ni other than oxides and halides in our tests, it told rightly whether a magnet has a net moment or is an antiferromagnet in 82 of 96, made strong magnets' net moments 14% too large on average, and gave moments to 13 of 22 that have no magnetic order. Its competing phases and elements may have used any of our builds. Put on one zero, their energies agreed within 0.13 meV per atom in nine of ten, but about one magnetic run in fifty ended in another state."}, "notes": ["The moments are spins alone, and a site's is that within a sphere whose radius is about 0.4 of its atom's shortest bond.", "A label such as Ga4 counts that element's sites, in the structure's order.", "Plain r²SCAN's moments in the antiferromagnetic metals that we tested were about right where the measured ones are large, but 1 to 2 μB too high where those are about 2 μB or less. Plain r²SCAN also gives moments, small or large, to many metals that have no magnetic order."], "caution": "Some of these results are doubtful; see the notes after them.", "structure": {"cell": {"a": 9.219, "b": 9.715, "c": 9.427, "beta": 93.22}, "sites": [["Mg", "4e", 0, 0.1412, 0.25], ["Mg", "8f", 0.1854, 0.449, 0.3056], ["Mn", "8f", 0.2421, 0.2678, 0.8664], ["Ga", "4e", 0, 0.7792, 0.25], ["Ga", "8f", 0.0509, 0.3761, 0.0146], ["Ga", "8f", 0.1196, 0.0576, 0.9721], ["Ga", "8f", 0.2266, 0.325, 0.6052]], "relaxed_in": "r²SCAN", "starting_structure": "a guess, made by putting other elements into another crystal's structure, and relaxing or resizing it with learned potentials"}, "values": {"magnetic_order": "antiferromagnetic", "kind_of_order_is_decided_in_this_method": true, "net_moment_μB_per_formula_unit": 0.0, "site_moments_μB": {"Mn": [2.92, -2.92], "Ga4": [0.05, -0.05]}, "list_of_orders": [{"order": "spins opposed in none of the Mn–Mn pairs at 2.52 Å, none at 4.89 Å and all at 5.29 Å", "energy_meV_per_magnetic_atom": -53}, {"order": "spins opposed in none of the Mn–Mn pairs at 2.52 Å, none at 4.89 Å and half at 5.29 Å", "energy_meV_per_magnetic_atom": -51}, {"order": "spins opposed in none of the Mn–Mn pairs at 2.52 Å, all at 4.89 Å and all at 5.29 Å", "energy_meV_per_magnetic_atom": -50}, {"order": "spins opposed in none of the Mn–Mn pairs at 2.52 Å, all at 4.89 Å and none at 5.29 Å", "energy_meV_per_magnetic_atom": -48}, {"order": "the ground state's order (spins opposed in all of the Mn–Mn pairs at 2.52 Å, all at 4.89 Å and all at 5.29 Å)", "energy_meV_per_magnetic_atom": -40}, {"order": "parallel spins", "energy_meV_per_magnetic_atom": 0}]}, "ground_state": {"method": "r²SCAN", "program": "dft", "energy_above_hull_meV_per_atom": 70}, "notes_on_the_results": {"notes": ["By their coarse meshes of k-points, the list's energies can be several meV off.", "Spins are opposed in all of the Mn–Mn pairs at 2.54 Å. The spins form alternating (001) layers, 2.2 to 2.5 Å apart.", "This is the lowest state found from 16 collinear starts. The list's distances and energies, per Mn, are from rougher runs with fewer k-points, on the structure relaxed from parallel spins. With the two compared states relaxed and with the full k-points, this state lies 67 meV per Mn below parallel spins. The order that is lowest in the list ends 6.7 meV per Mn above this one. The list leaves out further states, from −27 up.", "By our own fit to the orders' energies, the couplings compete. So a non-collinear order, which this search leaves out, may be lower."]}}